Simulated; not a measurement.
{"what": "One He atom of 25 eV hits a rearranged form of amorphous Si₃N₄ with NH₂ and NH, along the normal, as an ion from a plasma would", "aimed_at": "a point 0.1 Å from the highest Si atom", "series": "Other records change one of the energy, the projectile, the angle, the aim and the surface.", "method": "Born–Oppenheimer dynamics on r²SCAN forces from plane-wave PAW DFT in VASP, at a cutoff of 400 eV, with the PAW files Si_GW, N_GW_new, H_GW and He_GW, the Γ point, Gaussian smearing of 0.08 eV and no dipole correction. Our script moved the atoms by velocity Verlet, with a varying time step. The slab was relaxed in r²SCAN, to forces of 0.04 eV/Å, and starts at rest, with no thermal or zero-point motion. The He arrives as a neutral atom with 25 eV far from the surface, and stands for an ion that has been neutralised on its way in. The atoms at the slab's back are on weak springs, with friction and a mass of at least 16 daltons, so that they take up the shock as a deep solid would. Atoms over 6.1 Å to the side of the first contact have a weaker friction, which takes up what would have spread sideways, unless the projectile has touched them or they're off their sites. Spin-polarised states are tried as atoms come loose. They're also tried every 70 steps while a bond is broken. If a trial's state is lower, and the atom or group that gains the moment is loose, that gets the difference back as motion, having been pulled back by too high a state. Otherwise the difference is lost. Whatever comes clear of the slab is taken out of the cell, and its energy is corrected for the rest of its way by calculating it and the slab apart. The run ends 60 fs after the last atom had 1 eV or was on its way out, or at a limit of time or steps. It goes on for up to 510 fs after the hardest collision while a halogen, or a projectile heavier than He, is driven in and most of the energy is potential, since it may then rebound. If a bond has changed, an atom other than H is over 2 Å from its place, or the slab has gained or lost an atom, it's then relaxed with its back held, which is a sudden quench.", "surface": "The slab was cut from a glass that learned NEP potentials quenched from the melt, and that r²SCAN+rVV10 relaxed to zero stress. Its lower part is held, and the cut bonds there are capped with H. The learned PET-MAD-S 1.6 annealed both the glass and the slab's top, and r²SCAN+rVV10 then chose among several forms. This is one patch of 1.2 nm² of one glass, whose sites differ from each other and from other patches'. Its top has tetrahedra that share an edge, which may be unusually reactive. All that, and any count in its name, describes the surface as it was first made. A further search with nothing added, on learned potentials and then in DFT, found a rearranged form, which is the start here. Its energy against the first, in eV a cell, is -0.89 in r²SCAN+rVV10, -1.07 in RPBE and -0.80 in rev-vdW-DF2. Back bonds broken: 3 Si–N. New ones: 2 Si–N. It has 2 more NH and 1 fewer NH₂. Pairs of tetrahedra that share an edge, which may be unusually reactive: 6, against 5 at first. A real surface needn't have this form. For this impact it was repeated sideways, to 2 times the area. The cell is Si₆₂N₉₂H₅₆, over 233 Å², and 10.2 Å thick. Here only 54 atoms count as its back, and the rest are free.", "known_errors": "This is one trajectory, and no yield or mean. The first collision changes smoothly with the aim and the energy, but what leaves and what damage stays can change wholly with a shift of a few tenths of an Å, as a real surface's vibrations would bring. The surface is undamaged, where one under a plasma is soon disordered. The electrons stay in their ground state, so an ion's neutralisation energy and any heating of the electrons are left out. Along the part of its path that lies no more than 1 Å outside the slab, Lindhard and Scharff's formula puts the projectile's loss to them at 2.7 eV (11% of its energy), which is only a rough guide for so slow an atom, and ignores the slab's gap, which should lessen it. The usual cells' sizes and frictions were tested with the learned potential NEP89 and a ZBL repulsion, on 780 impacts of Ar at 25 to 75 eV on 13 surfaces, against cells of about 800 to 1,500 atoms, which for the amorphous ones were wider but no deeper. The projectile's fate was the same in 97%, and the energy that it kept differed by a mean 0.4% of the impact's. Where either cell lost an atom off its top, both lost as many in about 70%. The counts of broken bonds differed by 28% of their mean. This sort of impact hasn't been checked against measurements.", "doubts": ["Some of these results are doubtful; see the notes after them."], "depths": "Depths count down from the host's top, which is the highest atom of its own elements in the slab at rest, outside any loose molecule, and are negative above that. Bonds are judged by distance.", "first_atoms_near_the_line_of_flight_in_r²SCAN": [{"atom": "H", "depth_Å": -0.73, "off_the_line_by_Å": 0.6, "bonded_to": "1 N", "its_shortest_bond_Å": 1.01, "Bader_charge_e": 0.49}, {"atom": "N", "depth_Å": 0.0, "off_the_line_by_Å": 0.66, "bonded_to": "1 Si and 2 H", "its_shortest_bond_Å": 1.01, "Bader_charge_e": -1.77}, {"atom": "H", "depth_Å": -0.02, "off_the_line_by_Å": 1.68, "bonded_to": "1 N", "its_shortest_bond_Å": 1.02, "Bader_charge_e": 0.53}, {"atom": "Si", "depth_Å": 1.51, "off_the_line_by_Å": 0.1, "bonded_to": "4 N", "its_shortest_bond_Å": 1.69, "Bader_charge_e": 3.07}], "outcome_in_r²SCAN": "The He is reflected, and keeps 15.22 eV (60.9% of its energy). Nothing else leaves within 257 fs. No bond is left broken or new.", "the_trajectory_in_r²SCAN": {"fs": 257, "steps": 400, "the_projectile's_greatest_depth_Å": 0.16, "its_closest_approaches_Å": {"H": 0.83, "N": 1.13, "Si": 1.91}, "what_came_clear": [{"what": "He", "through": "the top", "clear_after_fs": 55, "kinetic_energy_far_away_eV": 15.22, "degrees_from_the_normal": 81, "turned_by_degrees": 99, "cost_of_the_rest_of_its_way_when_taken_out_eV": 0.0}], "greatest_kinetic_energy_of_one_of_the_slab's_atoms_eV": {"Si": {"in_the_trajectory": 0.67, "from_a_head-on_collision_of_two_free_atoms": 10.92}, "N": {"in_the_trajectory": 4.78, "from_a_head-on_collision_of_two_free_atoms": 17.29}, "H": {"in_the_trajectory": 3.58, "from_a_head-on_collision_of_two_free_atoms": 16.07}}, "where_the_energy_is_at_the_end_eV": {"the_motion_of_all_that_left": 15.22, "the_motion_of_all_that_stayed": 3.84, "potential_energy": 4.39, "taken_up_by_friction": 1.97, "lost_by_the_total's_error": -0.43}, "some_steps": {"columns": ["fs", "the projectile's depth, Å", "its kinetic energy, eV", "its nearest atom, Å", "the slab's kinetic energy, eV", "the potential energy, eV"], "rows": [[0.4, -3.45, 25.0, "H 2.79", 0.0, 0.0], [2.2, -2.8, 24.97, "H 2.16", 0.0, 0.03], [4.1, -2.15, 24.68, "H 1.54", 0.0, 0.32], [6.0, -1.51, 22.1, "H 1.01", 0.08, 2.79], [8.2, -0.88, 12.33, "H 0.88", 2.25, 10.45], [8.8, -0.76, 10.85, "H 0.98", 3.47, 10.7], [10.8, -0.43, 12.59, "N 1.30", 6.22, 6.12], [13.3, -0.14, 15.07, "N 1.81", 6.2, 3.66], [23.3, 0.04, 15.14, "H 1.94", 6.57, 3.22], [32.9, -0.29, 15.17, "H 1.94", 4.71, 5.06], [44.9, -0.75, 15.21, "H 2.39", 3.34, 6.41], [54.5, -1.15, 15.22, "H 3.23", 4.83, 4.91], [95.1, null, null, null, 3.81, 5.91], [256.8, null, null, null, 4.15, 4.09]]}}, "the_hardest_collision": {"about": "The step with the greatest force on the projectile, before anything had left. Its potential energy counts from the slab at rest and the projectile far away, and is a single point in each method on r²SCAN's structures.", "fs": 8.8, "depth_Å": -0.76, "nearest_atom": "H", "distance_Å": 0.98, "r²SCAN_force_eV_per_Å": 32.5, "the_projectile's_kinetic_energy_eV": 10.85, "potential_energy_eV": {"r²SCAN": 10.7, "r²SCAN+rVV10": 10.68, "PBEsol": 10.2, "RPBE": 10.68}, "the_methods'_spread": "0.50 eV, which is 2% of the impact's energy"}, "starting_structure": {"about": "36 atoms at and beneath the first contact, relaxed in r²SCAN. All places are in Cartesian Å, with x and y from the aim, and z from the host's top. The line of flight crosses x = y = 0 at z = -1.51.", "cell": [[-10.136, 10.854, 0.0], [-11.321, -10.854, 0.0], [0.0, 0.0, 24.2]], "r²SCAN_gap_on_these_k-points_eV": 4.22, "atoms": ["H 0.58 -0.17 0.73", "H 1.14 1.23 0.02", "N 0.42 0.51 0.00", "N 3.70 2.96 -0.50", "H 3.55 -1.72 -0.78", "H -2.10 -1.49 -1.05", "H 0.36 3.77 -1.36", "N -1.15 -1.44 -1.40", "N 3.35 -1.00 -1.45", "Si -0.09 -0.03 -1.51", "N 0.96 4.46 -1.81", "H -1.00 2.10 -2.11", "H 0.01 -4.49 -2.41", "N -0.42 1.36 -2.50", "Si 4.49 -0.31 -2.51", "H -2.31 -0.06 -2.60", "N 0.77 -0.95 -2.66", "N -3.27 -0.33 -2.77", "Si -0.45 -2.13 -2.84", "Si 2.36 -1.18 -2.88", "N 0.24 -3.67 -2.98", "N -3.28 2.45 -3.13", "Si -4.21 1.06 -3.14", "N 2.73 2.57 -3.15", "Si 1.69 3.96 -3.30", "N 2.74 -2.64 -3.67", "N 3.28 0.00 -3.70", "H -2.51 2.29 -3.80", "Si -3.68 -1.65 -3.83", "Si -0.05 1.66 -4.17", "N 0.32 3.39 -4.32", "N -1.26 -1.92 -4.34", "Si 2.73 1.42 -4.47", "N 1.21 0.83 -5.03", "N -1.38 1.14 -5.14", "Si -1.71 -0.56 -5.36"]}, "notes_on_the_results": {"doubts": ["The run reached its limit of steps at 257 fs, so more might yet have happened."]}, "run_times": ["r²SCAN relaxation in VASP (210 atoms): 3,428 s on 32 vCPUs (Intel Xeon).", "single points of a free atom or molecule in VASP, in several spin states (r²SCAN) (1 atoms): 33 s on 16 vCPUs (AMD EPYC).", "a leg of a r²SCAN trajectory in VASP, 5 runs (211 atoms): 720 to 7,345 s each on 32 vCPUs (AMD EPYC, Intel Xeon).", "single points in VASP (r²SCAN, r²SCAN+rVV10, PBEsol, RPBE), 2 runs (210 to 211 atoms): 425 to 568 s each on 32 vCPUs (Intel Xeon).", "single points of a free atom or molecule in VASP, in several spin states (r²SCAN, r²SCAN+rVV10, PBEsol, RPBE) (1 atoms): 79 s on 16 vCPUs (AMD EPYC).", "r²SCAN single point in VASP, with Bader's charges by critic2 (210 atoms): 296 s on 32 vCPUs (AMD EPYC)."]}